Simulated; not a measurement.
{"material": "amorphous Si₆₁Al₂₉Sc₁₀ oxynitride with 24% N", "family": "silicate, aluminate and oxynitride glasses", "design": {"Al": 29, "Mg": 0, "Sr": 0, "La": 0, "Y": 0, "Sc": 10, "Ta": 0, "Ti": 0, "nitrogen": 24}, "nominal_atomic_percent": {"Si": 23.36, "Al": 11.1, "Sc": 3.83, "O": 46.9, "N": 14.81}, "method": "One small cell of this glass, which a learned potential quenched from the melt. r²SCAN in the DFT code relaxed the atoms without spin, in a cell whose volume the potential had set, and HSE06 was run on the result. A gap lies between a cell's highest filled and lowest empty levels at Γ, so tail and defect states count. The formation energy is from the elements' crystals and O₂ and N₂ molecules, with no correction. The quench is many orders of magnitude faster than any real melt's, and the glass has no hydrogen or pores, so a deposited film may be denser or lighter. This composition may crystallise, unmix or lose nitrogen when it is really melted.", "check_against_measurements": "None of these values has been checked against measurements.", "atoms_in_the_cell": {"Al": 9, "N": 12, "O": 38, "Sc": 3, "Si": 19}, "shows_crystalline_order": false, "formation_energy_ev_per_atom": -2.53, "r2scan_gap_ev": 3.269, "hse06_gap_ev": 4.282, "relaxation": {"converged": true, "steps": 6, "energy_change_ev": -0.114, "largest_force_left_ev_per_angstrom": 0.033}, "structure_from_the_learned_potential": {"cubic_cell_side_angstrom": 10.084, "positions_angstrom": {"Al": [[3.135, 5.635, 7.833], [7.401, 9.235, 5.022], [2.081, 7.625, 6.329], [0.199, 2.071, 1.999], [3.661, 4.193, 3.074], [2.774, 9.95, 7.363], [0.991, 3.497, 7.211], [6.965, 1.625, 10.013], [9.923, 6.132, 7.984]], "N": [[9.071, 6.147, 6.334], [4.591, 6.1, 8.837], [9.122, 5.785, 3.366], [0.859, 2.603, 0.399], [2.392, 0.413, 1.256], [1.242, 6.957, 4.824], [8.563, 8.01, 4.331], [8.679, 8.308, 1.595], [4.079, 0.04, 3.392], [4.022, 7.252, 3.94], [7.327, 0.27, 3.553], [3.893, 8.112, 0.546]], "O": [[3.433, 2.27, 9.641], [9.225, 6.867, 9.362], [3.635, 1.44, 7.111], [8.727, 9.384, 9.124], [6.626, 0.83, 8.533], [1.143, 8.983, 7.011], [3.077, 9.094, 5.681], [2.006, 8.043, 2.43], [10.029, 2.193, 7.888], [6.198, 8.287, 8.804], [6.23, 6.221, 5.513], [0.994, 8.495, 0.125], [1.407, 1.605, 3.39], [3.603, 6.379, 6.305], [4.405, 4.57, 4.589], [5.864, 2.536, 0.991], [7.887, 9.444, 6.781], [4.857, 4.817, 1.912], [7.318, 3.898, 2.525], [9.548, 3.005, 3.459], [2.419, 5.391, 2.811], [7.796, 4.138, 5.137], [5.188, 3.524, 8.233], [0.067, 4.422, 8.504], [6.614, 4.891, 0.06], [3.695, 2.484, 2.733], [1.063, 3.354, 5.51], [6.669, 6.862, 2.49], [1.571, 6.415, 7.683], [9.353, 0.718, 1.72], [8.295, 2.738, 9.87], [3.66, 8.613, 8.06], [1.71, 0.58, 8.694], [6.871, 0.262, 1.076], [5.698, 8.927, 5.294], [7.07, 5.091, 7.66], [9.883, 1.013, 5.475], [2.686, 3.87, 7.704]], "Sc": [[4.856, 6.907, 1.926], [9.865, 0.186, 7.333], [5.739, 1.126, 2.671]], "Si": [[4.662, 6.067, 5.101], [9.464, 8.229, 0.071], [8.207, 7.217, 2.848], [8.11, 9.89, 2.118], [2.909, 1.047, 2.763], [7.529, 5.431, 6.158], [2.359, 8.76, 1.002], [2.069, 1.451, 10.01], [6.202, 4.075, 1.37], [4.602, 7.833, 9.084], [8.424, 4.285, 3.638], [2.272, 6.855, 3.502], [5.847, 4.962, 8.705], [9.632, 6.773, 4.823], [4.27, 8.951, 4.593], [0.418, 2.184, 4.642], [7.223, 9.446, 8.293], [3.821, 2.664, 8.12], [9.759, 3.0, 9.325]]}}, "structure_relaxed_by_dft": {"cubic_cell_side_angstrom": 10.084, "positions_angstrom": {"Al": [[3.126, 5.64, 7.831], [7.394, 9.237, 5.049], [2.072, 7.631, 6.32], [0.235, 2.038, 1.995], [3.656, 4.212, 3.043], [2.783, 9.945, 7.37], [0.986, 3.531, 7.192], [6.977, 1.612, 10.013], [9.899, 6.134, 7.995]], "N": [[9.074, 6.123, 6.328], [4.606, 6.099, 8.811], [9.101, 5.788, 3.371], [0.874, 2.594, 0.394], [2.404, 0.433, 1.281], [1.226, 6.973, 4.81], [8.518, 7.981, 4.355], [8.664, 8.301, 1.612], [4.105, 0.074, 3.443], [4.021, 7.278, 3.965], [7.322, 0.251, 3.562], [3.896, 8.124, 0.538]], "O": [[3.46, 2.272, 9.632], [9.223, 6.873, 9.377], [3.633, 1.441, 7.099], [8.729, 9.395, 9.14], [6.62, 0.825, 8.533], [1.129, 8.98, 7.025], [3.058, 9.103, 5.677], [2.01, 8.075, 2.439], [0.019, 2.189, 7.883], [6.194, 8.294, 8.816], [6.218, 6.185, 5.54], [0.986, 8.503, 0.143], [1.403, 1.599, 3.418], [3.586, 6.368, 6.297], [4.395, 4.579, 4.563], [5.876, 2.535, 0.97], [7.901, 9.434, 6.808], [4.861, 4.801, 1.872], [7.313, 3.906, 2.508], [9.537, 2.982, 3.44], [2.474, 5.469, 2.745], [7.796, 4.116, 5.119], [5.187, 3.526, 8.206], [0.051, 4.422, 8.503], [6.636, 4.891, 0.035], [3.666, 2.504, 2.718], [1.038, 3.381, 5.488], [6.619, 6.892, 2.501], [1.554, 6.413, 7.676], [9.365, 0.71, 1.729], [8.321, 2.713, 9.851], [3.643, 8.568, 8.03], [1.751, 0.563, 8.72], [6.892, 0.276, 1.092], [5.693, 8.926, 5.344], [7.105, 5.047, 7.657], [9.853, 1.011, 5.467], [2.685, 3.876, 7.7]], "Sc": [[4.793, 6.889, 1.958], [9.853, 0.175, 7.329], [5.773, 1.12, 2.673]], "Si": [[4.659, 6.067, 5.102], [9.454, 8.234, 0.093], [8.168, 7.212, 2.861], [8.12, 9.887, 2.13], [2.923, 1.054, 2.794], [7.531, 5.406, 6.146], [2.361, 8.769, 1.002], [2.1, 1.454, 10.016], [6.206, 4.072, 1.34], [4.603, 7.84, 9.075], [8.42, 4.279, 3.621], [2.277, 6.893, 3.511], [5.86, 4.956, 8.684], [9.622, 6.766, 4.82], [4.282, 8.959, 4.618], [0.392, 2.187, 4.65], [7.224, 9.441, 8.312], [3.824, 2.664, 8.105], [9.78, 2.982, 9.307]]}}, "run_times": ["a learned potential's quench at 7 K/ps in LAMMPS, 4 melts to a run, 4 runs (397 to 402 atoms): 4,277 to 4,313 s each on 4 vCPUs (AMD EPYC).", "a learned potential's quench of 6 small cells in LAMMPS (81 atoms): 278 s on 4 vCPUs (AMD EPYC).", "r²SCAN relaxation, 6 runs (81 atoms): 20 to 55 s each on 16 vCPUs (AMD EPYC).", "r²SCAN single point, 6 runs (81 atoms): 8 to 11 s each on 16 vCPUs (AMD EPYC).", "HSE06 single point, 6 runs (81 atoms): 11 to 67 s each on 16 vCPUs (AMD EPYC, Intel Xeon)."]}